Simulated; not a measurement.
{"material": "amorphous As₃₈Si₁₁Se₅₁", "family": "chalcogenide glasses", "design": {"Ge": 0, "As": 38, "Sb": 0, "Si": 11, "Ga": 0, "chalcogens": {"Se": 100}}, "nominal_atomic_percent": {"As": 38, "Si": 11, "Se": 51.0}, "method": "One small cell of this glass, which a learned potential quenched from the melt. r²SCAN-D3 in the DFT code relaxed the atoms without spin, in a cell whose volume the potential had set, and HSE06 was run on the result. A gap lies between a cell's highest filled and lowest empty levels at Γ. The gap without tail states leaves about four orbitals per hundred atoms out of each band. The formation energy is from the elements' crystals, with no correction. The quench is many orders of magnitude faster than any real melt's, and the glass has no hydrogen or pores, so a deposited film may be denser or lighter. This composition may crystallise or unmix when it is really melted. In tests r²SCAN-D3 lowered the potential's resting cells by 20 to 75 meV/atom, so the potential's structures are approximate.", "check_against_measurements": "None of these values has been checked against measurements.", "atoms_in_the_cell": {"As": 30, "Se": 40, "Si": 9}, "shows_crystalline_order": false, "formation_energy_ev_per_atom": -0.109, "r2scan_gap_ev": 0.536, "r2scan_gap_without_tail_states_ev": 1.661, "hse06_gap_ev": 0.902, "hse06_gap_without_tail_states_ev": 2.142, "relaxation": {"converged": true, "steps": 18, "energy_change_ev": -1.693, "largest_force_left_ev_per_angstrom": 0.057}, "structure_from_the_learned_potential": {"cubic_cell_side_angstrom": 13.448, "positions_angstrom": {"As": [[6.73, 10.878, 5.041], [9.845, 10.188, 4.229], [2.164, 7.912, 6.666], [6.357, 8.443, 13.265], [12.233, 12.419, 11.266], [7.916, 4.598, 0.648], [5.641, 10.798, 0.239], [10.862, 7.084, 3.277], [7.019, 2.294, 0.297], [3.541, 10.358, 12.475], [11.347, 4.841, 2.325], [10.542, 7.165, 9.708], [6.242, 9.189, 9.505], [4.182, 11.54, 10.37], [13.118, 5.907, 0.997], [5.484, 12.38, 3.474], [5.011, 3.537, 6.934], [7.321, 11.674, 9.006], [5.199, 6.897, 5.558], [12.069, 8.137, 1.364], [11.341, 3.677, 8.493], [12.898, 7.299, 4.66], [8.695, 12.35, 4.659], [4.276, 8.021, 11.981], [12.221, 5.377, 10.14], [0.005, 0.687, 8.255], [13.08, 4.009, 3.933], [0.925, 5.966, 3.142], [12.676, 11.801, 8.865], [7.735, 12.691, 2.375]], "Se": [[2.671, 0.067, 10.231], [1.309, 10.599, 9.053], [4.373, 8.87, 6.731], [4.118, 3.892, 12.201], [12.445, 5.263, 5.859], [7.821, 8.316, 7.851], [2.921, 3.688, 2.052], [8.987, 4.009, 8.937], [4.493, 10.519, 2.339], [10.97, 10.972, 2.202], [12.046, 0.845, 6.273], [7.747, 9.254, 3.488], [9.04, 10.265, 7.494], [12.846, 10.73, 5.558], [5.49, 2.468, 9.071], [10.098, 7.761, 13.372], [11.738, 1.766, 9.876], [2.007, 7.017, 8.92], [0.459, 13.106, 3.135], [0.512, 11.766, 12.843], [8.72, 1.708, 12.075], [2.992, 5.897, 5.622], [0.935, 9.422, 2.394], [3.034, 7.129, 0.445], [6.718, 2.196, 5.789], [6.165, 12.673, 11.053], [2.012, 13.313, 6.603], [6.211, 5.614, 7.341], [0.058, 8.297, 11.737], [8.621, 0.299, 8.47], [7.468, 5.24, 11.831], [7.726, 9.048, 11.372], [5.502, 12.427, 7.462], [3.607, 0.374, 0.355], [7.947, 1.642, 2.433], [0.774, 2.094, 12.682], [11.995, 8.339, 8.16], [6.033, 5.568, 1.845], [11.178, 4.374, 12.056], [10.517, 10.717, 11.404]], "Si": [[4.106, 5.12, 0.69], [13.04, 10.985, 3.265], [2.847, 2.531, 0.099], [1.852, 0.099, 12.346], [11.226, 8.536, 11.556], [6.607, 0.995, 7.719], [0.414, 8.536, 9.475], [9.122, 3.803, 11.204], [0.181, 12.902, 5.396]]}}, "structure_relaxed_by_dft": {"cubic_cell_side_angstrom": 13.448, "positions_angstrom": {"As": [[6.473, 10.695, 5.043], [9.53, 10.296, 4.005], [2.123, 7.753, 6.887], [6.298, 8.38, 13.291], [12.156, 12.575, 10.949], [7.711, 4.401, 1.013], [5.407, 10.691, 0.326], [10.957, 6.77, 3.616], [6.85, 2.165, 0.373], [3.43, 10.192, 12.387], [11.651, 4.57, 2.646], [10.476, 7.136, 9.924], [6.384, 9.091, 9.454], [4.313, 11.381, 10.348], [13.324, 5.689, 1.147], [5.078, 12.19, 3.635], [5.38, 3.678, 7.196], [7.316, 11.628, 8.903], [5.285, 6.92, 5.973], [11.981, 7.681, 1.58], [11.252, 3.831, 8.536], [13.068, 7.372, 4.755], [8.303, 12.319, 4.725], [4.313, 7.88, 11.87], [12.203, 5.378, 10.298], [0.397, 0.667, 7.9], [0.242, 4.13, 4.082], [1.224, 6.242, 3.174], [12.746, 11.923, 8.589], [7.251, 12.617, 2.469]], "Se": [[2.926, 13.353, 9.904], [1.261, 10.503, 8.787], [4.234, 8.937, 6.746], [4.336, 4.023, 12.167], [13.051, 5.341, 6.058], [7.984, 8.446, 7.752], [2.647, 3.625, 1.747], [8.97, 3.804, 9.308], [4.089, 10.415, 2.293], [10.452, 11.284, 1.958], [12.448, 1.091, 5.952], [7.47, 9.27, 3.25], [9.114, 10.505, 7.557], [12.501, 10.922, 5.148], [5.611, 2.427, 9.232], [10.177, 7.961, 0.098], [11.938, 1.757, 9.43], [2.063, 7.077, 9.21], [0.375, 13.008, 2.673], [0.489, 11.934, 12.441], [9.003, 1.783, 12.734], [3.121, 5.787, 5.915], [0.189, 9.403, 1.859], [2.991, 7.168, 0.36], [7.27, 2.468, 6.172], [6.231, 12.565, 11.03], [2.151, 12.873, 6.142], [6.101, 5.826, 8.016], [0.031, 8.462, 11.793], [8.768, 0.18, 8.859], [7.689, 5.288, 12.213], [7.701, 9.085, 11.451], [5.714, 12.615, 7.367], [3.479, 0.411, 0.121], [7.302, 1.563, 2.638], [1.013, 2.285, 11.875], [11.902, 8.2, 8.296], [5.841, 5.56, 1.985], [11.355, 4.277, 12.225], [10.507, 10.859, 11.42]], "Si": [[4.016, 5.147, 0.677], [12.505, 11.167, 2.892], [2.858, 2.575, 13.169], [1.911, 0.175, 11.906], [11.226, 8.685, 11.602], [6.917, 1.077, 7.918], [0.362, 8.556, 9.524], [9.237, 3.743, 11.569], [0.28, 12.906, 4.981]]}}, "run_times": ["a learned potential's quench at 0.5 K/ps in LAMMPS, 4 melts to a run, 4 runs (400 atoms): 4,892 to 5,128 s each on 4 vCPUs (AMD EPYC, Intel Xeon).", "a learned potential's quench of 6 small cells in LAMMPS (79 atoms): 142 s on 4 vCPUs (AMD EPYC).", "r²SCAN-D3 relaxation, 6 runs (78 to 80 atoms): 109 to 578 s each on 16 vCPUs (AMD EPYC, Intel Xeon).", "r²SCAN-D3 single point, 6 runs (78 to 80 atoms): 7 to 24 s each on 16 vCPUs (AMD EPYC, Intel Xeon).", "HSE06 single point, 6 runs (78 to 80 atoms): 28 to 75 s each on 16 vCPUs (AMD EPYC)."]}